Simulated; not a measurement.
{"material": "P6₃/mmc MgMoN₂(10-10) on Pmc2₁ InGaN₂(100) [wurtzite (11-20)]", "family": "junctions of semiconductors and insulators", "design": {"substrate": "InGaN2", "film": "MgMoN2", "fit": 1}, "method": "One abrupt interface between two stoichiometric slabs in vacuum, at 0 K, with the film strained to the substrate. Indices are on the axes of each space group's standard setting. Each crystal was relaxed beforehand in r²SCAN+rVV10 in VASP. The learned potential PET-MAD ranked its faces and endings, and with D3 chose the arrangement, and but for magnetic metals and some other magnets set the film's thinning and inner displacements and each slab's far face, which DFT holds as they are. r²SCAN+rVV10 in our DFT code (PAW, 480 eV, dipole correction) relaxed up to 6 Å on each side of the interface, and the same atoms of each slab alone, for up to three pairs of endings. The values are those of the pair with the highest work of separation less the cost of its two cuts, which is the potential's less what the bare slabs gain in DFT. Band edges are those of the unstrained bulk crystals in HSE06, plus any spin–orbit shift from r²SCAN in VASP, lined up by the atoms' potentials in each slab's middle, and followed to the interface along any field there.", "check_against_measurements": {"summary": "The valence offsets were compared with published measurements on 103 pairs, whatever face was measured, and the conduction offsets on 40, many of them derived from measured gaps. They were 0.91 and 0.93 eV off (root mean square). Half of the valence offsets were within 0.38 eV, but 19 missed by over 1 eV, and the worst by 3.9 eV. Sorted afterwards, those with a face that is said to be made neutral by a partly filled plane, or with a warning of a field, did no better than predicting no change, and those with a gap of over 6 eV were about 1.2 eV off. The work and the dipole are unchecked. About a fifth of the library was added after this comparison: most of its magnets, ordered alloys and semimetals, every crystal of over 24 atoms, and those with Pr, Nd or a noble gas.", "properties": {"valence offset": {"bar": "missed, with a mean error in a change of 0.92 eV, against a bar of 0.35 and 1.76 for predicting no change", "least_change_taken_as_resolved": "0.95 eV"}, "conduction offset": {"bar": "missed, with a mean error in a change of 0.70 eV, against a bar of 0.35 and 1.42 for predicting no change", "least_change_taken_as_resolved": "0.95 eV"}}}, "warnings": ["Under this face, InGaN₂'s ordered cell has planes with unlike shares of In and Ga, where a random alloy's are alike. So its bare levels and the values belong to this ordering and ending, and needn't be the alloy's.", "InGaN₂ is a small ordered cell, which stands for a crystal whose mixed atoms are usually disordered. Its gap and band edges may differ from a random one's by a few tenths of an eV.", "Nothing tests how far the two crystals would react in time, or whether this interface could be grown. Other faces, endings or oxygen contents can give very different values."], "caution": "Some of these results are doubtful; see the notes after them.", "substrate": {"formula": "InGaN2", "space_group": "Pmc2_1", "lattice_lengths_A": [3.341, 5.848, 5.45], "face": "(100)", "cells_in_the_ending": 1, "outer_planes_before_relaxing": "In₂N₂, Ga₂N₂ at 1.7 Å", "on_the_relaxed_bare_face": "each element's outermost atom lies at a depth of 0.0 Å for N, 0.1 Å for In and 1.6 Å for Ga", "hse06_gap_eV": 1.59, "r2scan_rvv10_gap_without_spin_orbit_coupling_eV": 0.82, "spin_orbit_coupling_included": true, "bare_ionisation_energy_eV": 5.53, "bare_electron_affinity_eV": 3.94}, "film": {"formula": "MgMoN2", "space_group": "P6_3/mmc", "lattice_lengths_A": [2.906, 2.906, 10.504], "face": "(10-10)", "cells_in_the_ending": 1, "outer_planes_before_relaxing": "Mo, N₂ at 0.8 Å, Mg₂ at 1.7 Å, MoN₂ at 2.5 Å", "on_the_relaxed_bare_face": "each element's outermost atom lies at a depth of 0.0 Å for Mo, 0.7 Å for N and 1.5 Å for Mg", "note": "The lattice lengths are the unstrained crystal's, and the bare levels the strained film's.", "hse06_gap_eV": 1.28, "r2scan_rvv10_gap_without_spin_orbit_coupling_eV": 0.87, "spin_orbit_coupling_included": true, "bare_ionisation_energy_eV": 3.48, "bare_electron_affinity_eV": 2.2}, "fit": "2 cells of MgMoN₂(10-10) on 2 of InGaN₂(100), with [1-210] along [010], in 63.7 Å² and 256 atoms; the film is strained by +3.8% and +0.6% in the plane and −0.7% along its normal", "values": {"valence_offset_eV": 1.47, "conduction_offset_eV": 1.16, "work_of_separation_J_per_m2": 1.56, "shortest_distance_across_A": 1.88, "interface_dipole_eV": -0.58, "alignment": "staggered (type II), with the lower conduction edge in InGaN₂ and the higher valence edge in MgMoN₂"}, "standard_errors": {"valence_offset_eV": 0.2, "conduction_offset_eV": 0.2, "interface_dipole_eV": 0.2}, "definitions": {"valence_offset_eV": "The film's valence edge less the substrate's.", "conduction_offset_eV": "The film's conduction edge less the substrate's.", "work_of_separation_J_per_m2": "The energy to part the interface into two relaxed slabs, with the film still strained.", "shortest_distance_across_A": "The shortest distance between an atom of the substrate and one of the film.", "interface_dipole_eV": "How far joining raises the film's levels against the substrate's, from where a common vacuum level puts them.", "standard_errors": "Rough allowances for tied endings, a field in a slab, charge in r²SCAN's bands or a semimetal's gap on the k-mesh. They aren't statistical, and leave out the method's own error."}, "search": ["the learned potential PET-MAD, with D3's dispersion, relaxed 32 placings of 2 pairs of endings, and has a work of separation of 1.57 J/m² for this one", "InGaN₂ ends, before relaxing and in one cell of its face, in In₂N₂, Ga₂N₂ at 1.7 Å", "MgMoN₂ ends, before relaxing and in one cell of its face, in Mo, N₂ at 0.8 Å, Mg₂ at 1.7 Å, MoN₂ at 2.5 Å", "InGaN₂'s indices are on its ordered cell's axes, and its (100) is the (11-20) face of its parent wurtzite"], "other_endings": ["in the same DFT with InGaN₂ ending in Ga₂N₂, In₂N₂ at 1.7 Å, which ranks 0.28 J/m² behind: valence offset +2.18 eV, conduction offset +1.86 eV, dipole −1.05 eV and work of separation 1.29 J/m², with a bare ionisation energy of 6.71 eV for InGaN₂ and Mo–N nearest across (its joined cell's furthest atom, of Mg, moved 0.51 Å; less sure, for a field in a slab, charge in r²SCAN's own bands and states deep in a bare slab's gap)"], "bonding": "shortest distance across 1.88 Å (Mo–N, the film's atom first); contacts within 1.17 times their covalent radii and 0.7 Å of both atoms' shortest: Mo–N 3.1 per nm² at 1.88–1.91 Å, Mg–In 1.6 per nm² at 2.95 Å", "structure": {"cell_A": [[0.0, 5.848, 0.0], [-10.899, 0.0, 0.0], [0.0, 0.0, 60.48]], "symbols": "Ga Ga N N In In N N Ga Ga N N In In N N Ga Ga N N In In N N Ga Ga N N In In N N Ga Ga N N In In N N Ga Ga N N In In N N Ga Ga N N In In N N Ga Ga N N In In N N Ga Ga N N In In N N Ga Ga N N In In N N Ga Ga N N In In N N Ga Ga N N In In N N Ga Ga N N In In N N Ga Ga N N In In N N Mo N N Mg Mg Mo N N Mo N N Mg Mg Mo N N Mo N N Mg Mg Mo N N Mo N N Mg Mg Mo N N Mo N N Mg Mg Mo N N Mo N N Mg Mg Mo N N Mo N N Mg Mg Mo N N Mo N N Mg Mg Mo N N Mo N N Mg Mg N N Mo Mo N N Mg Mg Mo N N Mo N N Mg Mg Mo N N Mo N N Mg Mg Mo N N Mo N N Mg Mg Mo N N Mo N N Mg Mg Mo N N Mo N N Mg Mg Mo N N Mo N N Mg Mg Mo N N Mo N N Mg Mg Mo N N Mo N N Mg Mg N N Mo", "substrate_atoms": 112, "positions_from_the_learned_potential_A": [[-2.63, 3.64, 7.38], [-5.36, 2.21, 7.38], [-0.83, 3.78, 7.05], [-3.56, 2.07, 7.06], [-5.47, 4.88, 8.69], [-2.74, 0.97, 8.69], [-3.3, 4.76, 8.8], [-0.58, 1.09, 8.8], [-2.71, 3.85, 10.47], [-5.44, 2.0, 10.47], [-0.77, 3.78, 10.42], [-3.49, 2.07, 10.42], [-5.45, 4.84, 12.11], [-2.72, 1.01, 12.11], [-3.28, 4.77, 12.11], [-0.55, 1.08, 12.11], [-2.72, 3.86, 13.78], [-5.44, 1.99, 13.78], [-0.77, 3.76, 13.78], [-3.5, 2.09, 13.78], [-5.45, 4.84, 15.45], [-2.72, 1.01, 15.45], [-3.28, 4.77, 15.45], [-0.55, 1.08, 15.45], [-2.72, 3.86, 17.12], [-5.44, 1.99, 17.12], [-0.77, 3.76, 17.12], [-3.5, 2.09, 17.12], [-5.45, 4.84, 18.79], [-2.72, 1.01, 18.79], [-3.28, 4.77, 18.79], [-0.55, 1.08, 18.79], [-2.72, 3.86, 20.46], [-5.44, 1.99, 20.46], [-0.77, 3.76, 20.46], [-3.5, 2.09, 20.46], [-5.45, 4.84, 22.13], [-2.72, 1.01, 22.13], [-3.28, 4.77, 22.13], [-0.55, 1.08, 22.13], [-2.72, 3.86, 23.8], [-5.44, 1.99, 23.8], [-0.77, 3.76, 23.8], [-3.5, 2.09, 23.8], [-5.49, 4.84, 25.46], [-2.73, 1.03, 25.52], [-3.33, 4.81, 25.38], [-0.55, 1.09, 25.49], [-2.8, 3.87, 26.97], [-5.47, 1.96, 27.13], [-0.85, 3.74, 27.07], [-3.55, 2.12, 27.18], [-5.21, 4.92, 28.73], [-3.07, 1.45, 29.21], [-3.12, 5.01, 28.57], [-0.2, 1.23, 28.87], [-8.08, 3.64, 7.38], [-10.81, 2.21, 7.38], [-6.28, 3.78, 7.05], [-9.01, 2.07, 7.06], [-0.02, 4.88, 8.69], [-8.19, 0.97, 8.69], [-8.75, 4.76, 8.8], [-6.03, 1.09, 8.8], [-8.16, 3.85, 10.47], [-10.89, 2.0, 10.47], [-6.22, 3.78, 10.42], [-8.94, 2.07, 10.42], [-10.9, 4.84, 12.11], [-8.17, 1.01, 12.11], [-8.73, 4.77, 12.11], [-6.0, 1.08, 12.11], [-8.17, 3.86, 13.78], [-10.89, 1.99, 13.78], [-6.22, 3.76, 13.78], [-8.95, 2.09, 13.78], [-10.9, 4.84, 15.45], [-8.17, 1.01, 15.45], [-8.73, 4.77, 15.45], [-6.0, 1.08, 15.45], [-8.17, 3.86, 17.12], [-10.89, 1.99, 17.12], [-6.22, 3.76, 17.12], [-8.95, 2.09, 17.12], [-10.9, 4.84, 18.79], [-8.17, 1.01, 18.79], [-8.73, 4.77, 18.79], [-6.0, 1.08, 18.79], [-8.17, 3.86, 20.46], [-10.89, 1.99, 20.46], [-6.22, 3.76, 20.46], [-8.95, 2.09, 20.46], [-10.9, 4.84, 22.13], [-8.17, 1.01, 22.13], [-8.73, 4.77, 22.13], [-6.0, 1.08, 22.13], [-8.17, 3.86, 23.8], [-10.89, 1.99, 23.8], [-6.22, 3.76, 23.8], [-8.95, 2.09, 23.8], [-10.89, 4.85, 25.48], [-8.17, 1.0, 25.44], [-8.71, 4.76, 25.48], [-6.01, 1.08, 25.46], [-8.18, 3.85, 27.14], [-10.85, 2.04, 27.12], [-6.22, 3.77, 27.24], [-8.9, 2.07, 27.11], [-0.97, 4.89, 28.88], [-8.07, 0.98, 28.79], [-8.87, 4.61, 28.8], [-5.97, 1.02, 28.78], [-4.49, 1.49, 53.43], [-5.81, 2.95, 52.8], [-3.18, 2.95, 52.8], [-1.73, 1.49, 52.0], [-7.26, 1.49, 51.99], [-4.49, 2.95, 51.1], [-8.6, 2.95, 51.18], [-0.39, 2.95, 51.18], [-9.94, 1.49, 50.42], [-5.8, 1.49, 50.3], [-3.19, 1.49, 50.29], [-1.74, 2.96, 49.51], [-7.25, 2.95, 49.51], [-4.49, 1.49, 48.65], [-8.66, 1.49, 48.67], [-0.33, 1.49, 48.67], [-9.94, 2.95, 47.85], [-5.81, 2.95, 47.85], [-3.18, 2.96, 47.85], [-1.77, 1.49, 47.02], [-7.22, 1.49, 47.01], [-4.49, 2.95, 46.18], [-8.63, 2.96, 46.18], [-0.36, 2.95, 46.18], [-9.94, 1.49, 45.35], [-5.81, 1.49, 45.35], [-3.18, 1.5, 45.35], [-1.77, 2.95, 44.52], [-7.22, 2.95, 44.52], [-4.49, 1.49, 43.68], [-8.63, 1.5, 43.68], [-0.36, 1.49, 43.68], [-9.94, 2.95, 42.85], [-5.81, 2.95, 42.85], [-3.18, 2.96, 42.85], [-1.77, 1.49, 42.02], [-7.22, 1.49, 42.02], [-4.49, 2.95, 41.18], [-8.63, 2.96, 41.18], [-0.36, 2.95, 41.18], [-9.94, 1.49, 40.35], [-5.81, 1.49, 40.35], [-3.18, 1.5, 40.35], [-1.77, 2.95, 39.52], [-7.22, 2.95, 39.52], [-4.49, 4.42, 38.68], [-8.63, 4.42, 38.68], [-0.36, 4.41, 38.68], [-9.94, 2.95, 37.85], [-5.81, 2.95, 37.85], [-3.18, 2.96, 37.85], [-1.77, 1.49, 37.02], [-7.22, 1.49, 37.02], [-4.5, 2.95, 36.17], [-8.62, 2.95, 36.22], [-0.36, 2.95, 36.21], [-9.94, 1.49, 35.39], [-5.78, 1.49, 35.35], [-3.21, 1.49, 35.35], [-1.79, 2.95, 34.51], [-7.19, 2.95, 34.52], [-4.48, 4.41, 33.61], [-8.63, 4.41, 33.76], [-0.35, 4.41, 33.76], [-9.94, 2.95, 32.96], [-5.84, 2.95, 32.86], [-3.17, 2.96, 32.87], [-1.92, 1.5, 31.93], [-7.15, 1.5, 31.98], [-8.65, 2.91, 31.27], [-0.32, 2.99, 31.29], [-10.15, 1.48, 30.51], [-4.49, 4.42, 53.43], [-5.81, 0.03, 52.8], [-3.18, 0.03, 52.8], [-1.73, 4.42, 52.0], [-7.26, 4.42, 51.99], [-4.49, 0.03, 51.1], [-8.6, 0.03, 51.18], [-0.39, 0.03, 51.18], [-9.94, 4.41, 50.42], [-5.8, 4.41, 50.3], [-3.19, 4.42, 50.29], [-1.74, 0.03, 49.51], [-7.25, 0.03, 49.51], [-4.49, 4.42, 48.65], [-8.66, 4.42, 48.67], [-0.33, 4.42, 48.67], [-9.94, 0.03, 47.85], [-5.81, 0.02, 47.85], [-3.18, 0.03, 47.85], [-1.77, 4.41, 47.02], [-7.22, 4.42, 47.01], [-4.49, 0.03, 46.18], [-8.63, 0.03, 46.18], [-0.36, 0.03, 46.18], [-9.94, 4.41, 45.35], [-5.81, 4.41, 45.35], [-3.18, 4.42, 45.35], [-1.77, 0.03, 44.52], [-7.22, 0.03, 44.52], [-4.49, 4.42, 43.68], [-8.63, 4.42, 43.68], [-0.36, 4.41, 43.68], [-9.94, 0.03, 42.85], [-5.81, 0.02, 42.85], [-3.18, 0.03, 42.85], [-1.77, 4.41, 42.02], [-7.22, 4.42, 42.02], [-4.49, 0.03, 41.18], [-8.63, 0.03, 41.18], [-0.36, 0.03, 41.18], [-9.94, 4.41, 40.35], [-5.81, 4.41, 40.35], [-3.18, 4.42, 40.35], [-1.77, 0.03, 39.52], [-7.22, 0.03, 39.52], [-4.49, 1.49, 38.68], [-8.63, 1.5, 38.68], [-0.36, 1.49, 38.68], [-9.94, 0.03, 37.85], [-5.81, 0.02, 37.85], [-3.18, 0.03, 37.85], [-1.77, 4.41, 37.02], [-7.22, 4.42, 37.02], [-4.5, 0.03, 36.17], [-8.63, 0.03, 36.21], [-0.36, 0.03, 36.21], [-9.94, 4.41, 35.39], [-5.78, 4.42, 35.35], [-3.21, 4.42, 35.36], [-1.79, 0.04, 34.51], [-7.19, 0.04, 34.51], [-4.5, 1.49, 33.61], [-8.63, 1.49, 33.76], [-0.35, 1.49, 33.76], [-9.94, 0.03, 32.97], [-5.84, 0.03, 32.85], [-3.17, 0.01, 32.87], [-1.8, 4.41, 32.04], [-7.18, 4.41, 32.06], [-8.64, 0.07, 31.3], [-0.33, 5.84, 31.33], [-9.72, 4.42, 30.46]], "relaxed_positions_A": [[-2.63, 3.64, 7.38], [-5.36, 2.21, 7.38], [-0.83, 3.78, 7.05], [-3.56, 2.07, 7.06], [-5.47, 4.88, 8.69], [-2.74, 0.97, 8.69], [-3.3, 4.76, 8.8], [-0.58, 1.09, 8.8], [-2.71, 3.85, 10.47], [-5.44, 2.0, 10.47], [-0.77, 3.78, 10.42], [-3.49, 2.07, 10.42], [-5.45, 4.84, 12.11], [-2.72, 1.01, 12.11], [-3.28, 4.77, 12.11], [-0.55, 1.08, 12.11], [-2.72, 3.86, 13.78], [-5.44, 1.99, 13.78], [-0.77, 3.76, 13.78], [-3.5, 2.09, 13.78], [-5.45, 4.84, 15.45], [-2.72, 1.01, 15.45], [-3.28, 4.77, 15.45], [-0.55, 1.08, 15.45], [-2.72, 3.86, 17.12], [-5.44, 1.99, 17.12], [-0.77, 3.76, 17.12], [-3.5, 2.09, 17.12], [-5.45, 4.84, 18.79], [-2.72, 1.01, 18.79], [-3.28, 4.77, 18.79], [-0.55, 1.08, 18.79], [-2.72, 3.86, 20.46], [-5.44, 1.99, 20.46], [-0.77, 3.76, 20.46], [-3.5, 2.09, 20.46], [-5.45, 4.84, 22.13], [-2.72, 1.01, 22.13], [-3.28, 4.77, 22.13], [-0.55, 1.08, 22.13], [-2.72, 3.86, 23.8], [-5.44, 1.99, 23.8], [-0.77, 3.76, 23.8], [-3.5, 2.09, 23.8], [-5.49, 4.84, 25.47], [-2.73, 1.03, 25.53], [-3.33, 4.81, 25.37], [-0.55, 1.09, 25.49], [-2.79, 3.86, 26.96], [-5.47, 1.98, 27.13], [-0.84, 3.74, 27.08], [-3.55, 2.13, 27.17], [-5.18, 4.94, 28.71], [-3.08, 1.47, 29.22], [-3.1, 5.02, 28.54], [-0.19, 1.18, 28.85], [-8.08, 3.64, 7.38], [-10.81, 2.21, 7.38], [-6.28, 3.78, 7.05], [-9.01, 2.07, 7.06], [-0.02, 4.88, 8.69], [-8.19, 0.97, 8.69], [-8.75, 4.76, 8.8], [-6.03, 1.09, 8.8], [-8.16, 3.85, 10.47], [-10.89, 2.0, 10.47], [-6.22, 3.78, 10.42], [-8.94, 2.07, 10.42], [-10.9, 4.84, 12.11], [-8.17, 1.01, 12.11], [-8.73, 4.77, 12.11], [-6.0, 1.08, 12.11], [-8.17, 3.86, 13.78], [-10.89, 1.99, 13.78], [-6.22, 3.76, 13.78], [-8.95, 2.09, 13.78], [-10.9, 4.84, 15.45], [-8.17, 1.01, 15.45], [-8.73, 4.77, 15.45], [-6.0, 1.08, 15.45], [-8.17, 3.86, 17.12], [-10.89, 1.99, 17.12], [-6.22, 3.76, 17.12], [-8.95, 2.09, 17.12], [-10.9, 4.84, 18.79], [-8.17, 1.01, 18.79], [-8.73, 4.77, 18.79], [-6.0, 1.08, 18.79], [-8.17, 3.86, 20.46], [-10.89, 1.99, 20.46], [-6.22, 3.76, 20.46], [-8.95, 2.09, 20.46], [-10.9, 4.84, 22.13], [-8.17, 1.01, 22.13], [-8.73, 4.77, 22.13], [-6.0, 1.08, 22.13], [-8.17, 3.86, 23.8], [-10.89, 1.99, 23.8], [-6.22, 3.76, 23.8], [-8.95, 2.09, 23.8], [-10.88, 4.85, 25.48], [-8.17, 1.01, 25.44], [-8.71, 4.77, 25.47], [-6.01, 1.09, 25.45], [-8.18, 3.86, 27.15], [-10.84, 2.04, 27.12], [-6.22, 3.78, 27.25], [-8.89, 2.09, 27.11], [-0.97, 4.94, 28.86], [-8.07, 0.96, 28.77], [-8.93, 4.67, 28.78], [-5.98, 1.03, 28.76], [-4.5, 1.49, 53.47], [-5.81, 2.95, 52.84], [-3.18, 2.95, 52.85], [-1.73, 1.49, 52.04], [-7.26, 1.49, 52.03], [-4.5, 2.95, 51.14], [-8.61, 2.95, 51.22], [-0.39, 2.95, 51.22], [-9.95, 1.48, 50.46], [-5.8, 1.49, 50.34], [-3.19, 1.49, 50.34], [-1.74, 2.95, 49.56], [-7.25, 2.95, 49.55], [-4.5, 1.49, 48.69], [-8.66, 1.49, 48.72], [-0.33, 1.49, 48.72], [-9.95, 2.95, 47.89], [-5.81, 2.94, 47.89], [-3.18, 2.95, 47.89], [-1.77, 1.49, 47.06], [-7.22, 1.49, 47.06], [-4.5, 2.95, 46.22], [-8.63, 2.95, 46.22], [-0.37, 2.94, 46.23], [-9.95, 1.49, 45.39], [-5.81, 1.48, 45.39], [-3.18, 1.49, 45.39], [-1.77, 2.95, 44.56], [-7.22, 2.95, 44.56], [-4.5, 1.49, 43.72], [-8.63, 1.49, 43.72], [-0.37, 1.48, 43.73], [-9.95, 2.95, 42.89], [-5.81, 2.94, 42.89], [-3.18, 2.95, 42.89], [-1.77, 1.49, 42.06], [-7.22, 1.49, 42.06], [-4.5, 2.95, 41.22], [-8.63, 2.95, 41.22], [-0.37, 2.94, 41.23], [-9.95, 1.49, 40.39], [-5.81, 1.48, 40.39], [-3.18, 1.49, 40.39], [-1.77, 2.95, 39.56], [-7.22, 2.95, 39.56], [-4.5, 4.41, 38.73], [-8.63, 4.42, 38.73], [-0.37, 4.41, 38.73], [-9.95, 2.95, 37.89], [-5.81, 2.94, 37.89], [-3.18, 2.95, 37.89], [-1.77, 1.49, 37.06], [-7.22, 1.49, 37.06], [-4.5, 2.95, 36.21], [-8.63, 2.95, 36.25], [-0.36, 2.95, 36.25], [-9.95, 1.49, 35.42], [-5.79, 1.49, 35.37], [-3.21, 1.49, 35.37], [-1.78, 2.94, 34.53], [-7.2, 2.94, 34.54], [-4.49, 4.41, 33.64], [-8.63, 4.41, 33.78], [-0.35, 4.41, 33.77], [-9.94, 2.95, 32.96], [-5.84, 2.95, 32.89], [-3.16, 2.96, 32.91], [-1.92, 1.5, 31.92], [-7.17, 1.49, 31.99], [-8.66, 2.91, 31.27], [-0.29, 2.98, 31.27], [-10.14, 1.47, 30.49], [-4.5, 4.41, 53.47], [-5.81, 0.02, 52.84], [-3.18, 0.02, 52.85], [-1.73, 4.41, 52.04], [-7.26, 4.41, 52.03], [-4.5, 0.02, 51.14], [-8.61, 0.02, 51.22], [-0.39, 0.02, 51.22], [-9.95, 4.41, 50.46], [-5.8, 4.41, 50.34], [-3.19, 4.41, 50.34], [-1.74, 0.03, 49.56], [-7.25, 0.02, 49.55], [-4.5, 4.41, 48.69], [-8.66, 4.41, 48.72], [-0.33, 4.41, 48.72], [-9.95, 0.02, 47.89], [-5.81, 0.02, 47.89], [-3.18, 0.03, 47.89], [-1.77, 4.41, 47.06], [-7.22, 4.41, 47.06], [-4.5, 0.03, 46.22], [-8.63, 0.03, 46.22], [-0.37, 0.02, 46.23], [-9.95, 4.41, 45.39], [-5.81, 4.4, 45.39], [-3.18, 4.42, 45.39], [-1.77, 0.02, 44.56], [-7.22, 0.02, 44.56], [-4.5, 4.41, 43.72], [-8.63, 4.42, 43.72], [-0.37, 4.41, 43.73], [-9.95, 0.02, 42.89], [-5.81, 0.02, 42.89], [-3.18, 0.03, 42.89], [-1.77, 4.41, 42.06], [-7.22, 4.41, 42.06], [-4.5, 0.03, 41.22], [-8.63, 0.03, 41.22], [-0.37, 0.02, 41.23], [-9.95, 4.41, 40.39], [-5.81, 4.4, 40.39], [-3.18, 4.42, 40.39], [-1.77, 0.02, 39.56], [-7.22, 0.02, 39.56], [-4.5, 1.49, 38.73], [-8.63, 1.49, 38.73], [-0.37, 1.48, 38.73], [-9.95, 0.02, 37.89], [-5.81, 0.02, 37.89], [-3.18, 0.03, 37.89], [-1.77, 4.41, 37.06], [-7.22, 4.41, 37.06], [-4.5, 0.02, 36.21], [-8.63, 0.02, 36.25], [-0.36, 0.02, 36.25], [-9.94, 4.41, 35.42], [-5.79, 4.41, 35.37], [-3.21, 4.41, 35.38], [-1.79, 0.03, 34.53], [-7.2, 0.03, 34.54], [-4.5, 1.49, 33.64], [-8.64, 1.49, 33.77], [-0.35, 1.49, 33.77], [-9.94, 0.02, 32.98], [-5.84, 0.02, 32.88], [-3.16, 0.01, 32.9], [-1.79, 4.4, 32.04], [-7.2, 4.4, 32.09], [-8.66, 0.05, 31.3], [-0.3, 5.84, 31.31], [-9.73, 4.42, 30.46]], "largest_force_eV_per_A": 0.051}, "notes_on_the_results": {"warnings": ["In the slab of MgMoN₂, the elements' potentials have shifted from the bulk's by amounts that differ by 0.28 eV, and their mean places its edges.", "Alone, the slab of MgMoN₂ has states deep in its gap, as a face that isn't fully reconstructed does. Its bare levels, the dipole and the work may therefore be far from a real surface's, and so may the line-up where the crystals hardly bond.", "In r²SCAN's narrower gaps the two crystals' bands overlap, so charge that passes between them may make the offsets too small."]}, "run_times": ["structure search with the learned potential PET-MAD and D3 (256 atoms): 445 s on 16 vCPUs (AMD EPYC).", "r²SCAN+rVV10 potentials and edges of a bulk crystal in our DFT code, 2 runs (8 atoms): 4 s each on 16 vCPUs (AMD EPYC).", "HSE06 band edges of a bulk crystal in our DFT code, 2 runs (8 atoms): 5 to 22 s each on 16 vCPUs (AMD EPYC).", "r²SCAN+rVV10 relaxation of a slab in our DFT code, 5 runs (112 to 256 atoms): 117 to 1,214 s each on 16 vCPUs (AMD EPYC, Intel Xeon).", "r²SCAN+rVV10 single point of a slab in our DFT code, 5 runs (112 to 256 atoms): 47 to 405 s each on 16 vCPUs (AMD EPYC, Intel Xeon)."]}